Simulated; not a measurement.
{"material": "P4₂/nmc ZrO₂(100) on F-43m ZnS(100)", "family": "junctions of semiconductors and insulators", "design": {"substrate": "ZnS", "film": "ZrO2 P4_2/nmc", "fit": 1}, "method": "One abrupt interface between two stoichiometric slabs in vacuum, at 0 K, with the film strained to the substrate. Indices are on the axes of each space group's standard setting. Each crystal was relaxed beforehand in r²SCAN+rVV10 in VASP. The learned potential PET-MAD ranked its faces and endings, and with D3 chose the arrangement, and but for magnetic metals and some other magnets set the film's thinning and inner displacements and each slab's far face, which DFT holds as they are. r²SCAN+rVV10 in our DFT code (PAW, 480 eV, dipole correction) relaxed up to 6 Å on each side of the interface, and the same atoms of each slab alone, for up to three pairs of endings. The values are those of the pair with the highest work of separation less the cost of its two cuts, which is the potential's less what the bare slabs gain in DFT. Band edges are those of the unstrained bulk crystals in HSE06, plus any spin–orbit shift from r²SCAN in VASP, lined up by the atoms' potentials in each slab's middle, and followed to the interface along any field there.", "check_against_measurements": {"summary": "The valence offsets were compared with published measurements on 103 pairs, whatever face was measured, and the conduction offsets on 40, many of them derived from measured gaps. They were 0.91 and 0.93 eV off (root mean square). Half of the valence offsets were within 0.38 eV, but 19 missed by over 1 eV, and the worst by 3.9 eV. Sorted afterwards, those with a face that is said to be made neutral by a partly filled plane, or with a warning of a field, did no better than predicting no change, and those with a gap of over 6 eV were about 1.2 eV off. The work and the dipole are unchecked. About a fifth of the library was added after this comparison: most of its magnets, ordered alloys and semimetals, every crystal of over 24 atoms, and those with Pr, Nd or a noble gas.", "properties": {"valence offset": {"bar": "missed, with a mean error in a change of 0.92 eV, against a bar of 0.35 and 1.76 for predicting no change", "least_change_taken_as_resolved": "0.95 eV"}, "conduction offset": {"bar": "missed, with a mean error in a change of 0.70 eV, against a bar of 0.35 and 1.42 for predicting no change", "least_change_taken_as_resolved": "0.95 eV"}}}, "known_limit": "Our DFT code often warns that a k-mesh, which is shifted off Γ, lacks the crystal's symmetry. For 107 bulk crystals with that warning, the HSE06 gaps were within 0.1 eV of VASP's. Its effect on the slabs is untested.", "warnings": ["Nothing tests how far the two crystals would react in time, or whether this interface could be grown. Other faces, endings or oxygen contents can give very different values."], "caution": "Some of these results are doubtful; see the notes after them.", "substrate": {"formula": "ZnS", "space_group": "F-43m", "lattice_lengths_A": [5.37, 5.37, 5.37], "face": "(100)", "cells_in_the_ending": 2, "outer_planes_before_relaxing": "Zn, S₂ at 1.3 Å, Zn₂ at 2.7 Å", "on_the_relaxed_bare_face": "each element's outermost atom lies at a depth of 0.0 Å for Zn and 0.2 Å for S", "hse06_gap_eV": 3.4, "r2scan_rvv10_gap_without_spin_orbit_coupling_eV": 2.7, "spin_orbit_coupling_included": true, "bare_ionisation_energy_eV": 6.3, "bare_electron_affinity_eV": 2.89}, "film": {"formula": "ZrO2", "space_group": "P4_2/nmc", "lattice_lengths_A": [3.596, 3.596, 5.201], "face": "(100)", "cells_in_the_ending": 1, "outer_planes_before_relaxing": "ZrO₂, ZrO₂ at 1.8 Å", "on_the_relaxed_bare_face": "each element's outermost atom lies at a depth of 0.0 Å for O and 0.4 Å for Zr", "note": "The lattice lengths are the unstrained crystal's, and the bare levels the strained film's.", "hse06_gap_eV": 5.69, "r2scan_rvv10_gap_without_spin_orbit_coupling_eV": 4.58, "spin_orbit_coupling_included": true, "bare_ionisation_energy_eV": 7.36, "bare_electron_affinity_eV": 1.67}, "fit": "3 cells of ZrO₂(100) on 4 of ZnS(100), with [001] along [001], in 57.7 Å² and 155 atoms; the film is strained by +3.3% and −0.4% in the plane and −0.2% along its normal", "values": {"valence_offset_eV": -2.24, "conduction_offset_eV": 0.05, "work_of_separation_J_per_m2": 1.09, "shortest_distance_across_A": 1.94, "interface_dipole_eV": -1.18, "alignment": "between types I and II, as the two conduction edges are nearly level"}, "standard_errors": {}, "definitions": {"valence_offset_eV": "The film's valence edge less the substrate's.", "conduction_offset_eV": "The film's conduction edge less the substrate's.", "work_of_separation_J_per_m2": "The energy to part the interface into two relaxed slabs, with the film still strained.", "shortest_distance_across_A": "The shortest distance between an atom of the substrate and one of the film.", "interface_dipole_eV": "How far joining raises the film's levels against the substrate's, from where a common vacuum level puts them."}, "search": ["the learned potential PET-MAD, with D3's dispersion, relaxed 32 placings of 2 pairs of endings, and has a work of separation of 1.16 J/m² for this one", "ZnS(100) is made neutral by a partly filled outer plane, and ends, before relaxing and in 2 cells of its face, in Zn, S₂ at 1.3 Å, Zn₂ at 2.7 Å", "ZrO₂ ends, before relaxing and in one cell of its face, in ZrO₂, ZrO₂ at 1.8 Å"], "other_endings": ["in the same DFT with ZnS ending in S, Zn₂ at 1.3 Å, S₂ at 2.7 Å, which ranks 1.09 J/m² behind: valence offset +1.24 eV, conduction offset +3.53 eV, dipole +0.52 eV and work of separation 0.30 J/m², with a bare ionisation energy of 8.08 eV for ZnS and O–S nearest across (its joined cell's furthest atom, of O, moved 0.93 Å)"], "bonding": "shortest distance across 1.94 Å (O–Zn, the film's atom first); contacts within 1.17 times their covalent radii and 0.7 Å of both atoms' shortest: O–Zn 5.2 per nm² at 1.94–2.11 Å, Zr–S 6.9 per nm² at 2.84–3.13 Å", "structure": {"cell_A": [[3.798, 3.798, 0.0], [-7.595, 7.595, 0.0], [0.0, 0.0, 50.4]], "symbols": "Zn S S Zn Zn S S Zn Zn S S Zn Zn S S Zn Zn S S Zn Zn S S Zn Zn S S Zn Zn S S Zn Zn S S Zn Zn S S Zn Zn S S Zn Zn S S Zn Zn S S Zn Zn S S Zn Zr O O Zr O O Zr O O Zr O O Zr O O Zr O O Zr O O Zr O O Zr O O Zr O O Zr O O Zr O O Zr O O Zr O O Zr O O Zr O O Zr O O Zr O O Zr O O Zr O O Zr O O Zr O O Zr O O Zr O O Zr O O Zr O O Zr O O Zr O O Zr O O Zr O O Zr O O Zr O O Zr O O", "substrate_atoms": 56, "positions_from_the_learned_potential_A": [[1.89, 1.9, 6.73], [-0.21, 1.9, 6.93], [0.2, 5.7, 6.93], [3.8, 3.8, 8.32], [-0.0, 3.8, 8.32], [1.9, 3.78, 9.67], [-1.9, 3.82, 9.67], [1.9, 1.9, 11.03], [-1.9, 1.9, 11.01], [-0.0, 1.9, 12.35], [0.0, 5.7, 12.35], [-3.8, 3.8, 13.7], [0.0, 3.8, 13.7], [1.9, 3.8, 15.04], [-1.9, 3.8, 15.04], [1.9, 1.9, 16.38], [-1.9, 1.9, 16.38], [0.0, 1.9, 17.72], [0.0, 5.7, 17.72], [-0.0, 7.59, 19.03], [0.06, 3.79, 19.06], [1.9, 3.74, 20.49], [-1.87, 3.77, 20.3], [-1.92, 5.71, 21.54], [1.83, 5.71, 21.69], [-0.19, 1.91, 23.19], [-0.11, 5.98, 22.95], [-0.56, 4.04, 23.9], [-1.9, 5.7, 6.73], [-4.01, 5.7, 6.93], [-3.59, 9.5, 6.93], [-0.0, 7.6, 8.32], [-3.8, 7.6, 8.32], [-1.9, 7.58, 9.67], [-5.7, 7.61, 9.67], [-1.9, 5.7, 11.03], [-5.7, 5.7, 11.01], [-3.8, 5.7, 12.35], [-3.8, 9.49, 12.35], [-7.6, 7.6, 13.7], [-3.8, 7.6, 13.7], [-1.9, 7.6, 15.04], [-5.7, 7.6, 15.04], [-1.9, 5.7, 16.38], [-5.7, 5.7, 16.38], [-3.8, 5.7, 17.72], [-3.8, 9.49, 17.72], [-7.58, 7.59, 19.13], [-3.86, 7.61, 19.07], [-1.92, 7.64, 20.31], [-5.69, 7.62, 20.51], [-5.68, 9.48, 21.98], [-5.59, 5.65, 21.77], [-3.63, 5.43, 23.03], [-3.64, 9.5, 23.17], [-3.4, 7.44, 24.06], [-2.94, 9.81, 43.3], [2.59, 2.68, 43.67], [0.55, 0.64, 43.6], [1.54, 1.63, 42.1], [-3.95, 8.8, 41.84], [-5.8, 6.95, 41.77], [-6.34, 6.42, 39.83], [3.11, 3.21, 39.84], [1.21, 1.3, 40.0], [1.94, 2.04, 38.17], [-3.66, 9.1, 38.17], [-5.56, 7.2, 38.17], [-6.28, 6.47, 36.37], [3.12, 3.21, 36.37], [1.22, 1.31, 36.37], [1.94, 2.04, 34.58], [-3.66, 9.1, 34.58], [-5.56, 7.2, 34.58], [-6.28, 6.47, 32.78], [3.12, 3.21, 32.78], [1.22, 1.31, 32.78], [1.94, 2.04, 30.99], [-3.66, 9.1, 30.99], [-5.56, 7.2, 30.99], [-6.31, 6.39, 29.3], [3.15, 3.2, 29.26], [1.17, 1.39, 29.2], [1.87, 1.88, 27.28], [-3.66, 9.03, 27.34], [-5.63, 7.16, 27.57], [-2.61, 10.18, 25.83], [2.9, 3.03, 25.7], [-6.59, 8.54, 25.7], [2.12, 4.75, 43.3], [0.05, 5.21, 43.67], [-1.99, 3.17, 43.6], [-0.99, 4.16, 42.1], [1.11, 3.74, 41.84], [-0.74, 1.89, 41.77], [-1.28, 1.36, 39.83], [0.58, 5.74, 39.84], [-1.33, 3.83, 40.0], [-0.59, 4.57, 38.17], [1.4, 4.03, 38.17], [-0.5, 2.13, 38.17], [-1.22, 1.4, 36.37], [0.58, 5.74, 36.37], [-1.31, 3.84, 36.37], [-0.59, 4.57, 34.58], [1.4, 4.03, 34.58], [-0.5, 2.13, 34.58], [-1.22, 1.4, 32.78], [0.58, 5.74, 32.78], [-1.31, 3.84, 32.78], [-0.59, 4.57, 30.99], [1.4, 4.03, 30.99], [-0.5, 2.13, 30.99], [-1.22, 1.35, 29.24], [0.6, 5.77, 29.18], [-1.36, 3.94, 29.15], [-0.61, 4.46, 27.28], [1.38, 3.93, 27.48], [-0.57, 2.14, 27.4], [-1.17, 1.2, 25.75], [0.6, 5.51, 25.72], [-1.57, 3.77, 25.51], [-0.41, 7.28, 43.3], [-2.48, 7.74, 43.67], [-4.52, 5.7, 43.6], [-3.53, 6.69, 42.1], [-1.42, 6.27, 41.84], [-3.27, 4.42, 41.77], [-3.81, 3.89, 39.83], [-1.95, 8.28, 39.84], [-3.86, 6.36, 40.0], [-3.12, 7.1, 38.17], [-1.13, 6.56, 38.17], [-3.03, 4.66, 38.17], [-3.75, 3.94, 36.37], [-1.95, 8.27, 36.37], [-3.84, 6.37, 36.37], [-3.12, 7.1, 34.58], [-1.13, 6.56, 34.58], [-3.03, 4.66, 34.58], [-3.75, 3.94, 32.78], [-1.95, 8.27, 32.78], [-3.84, 6.37, 32.78], [-3.12, 7.1, 30.99], [-1.13, 6.56, 30.99], [-3.03, 4.66, 30.99], [-3.74, 3.94, 29.23], [-1.95, 8.22, 29.18], [-3.81, 6.32, 29.2], [-3.21, 6.98, 27.32], [-1.2, 6.46, 27.23], [-3.22, 4.65, 27.31], [-0.0, 7.47, 25.64], [-1.97, 8.14, 25.45], [-4.26, 6.6, 25.62]], "relaxed_positions_A": [[1.89, 1.9, 6.73], [-0.21, 1.9, 6.93], [0.2, 5.7, 6.93], [3.8, 3.8, 8.32], [-0.0, 3.8, 8.32], [1.9, 3.78, 9.67], [-1.9, 3.82, 9.67], [1.9, 1.9, 11.03], [-1.9, 1.9, 11.01], [0.0, 1.9, 12.35], [0.0, 5.7, 12.35], [-3.8, 3.8, 13.7], [0.0, 3.8, 13.7], [1.9, 3.8, 15.04], [-1.9, 3.8, 15.04], [1.9, 1.9, 16.38], [-1.9, 1.9, 16.38], [0.0, 1.9, 17.72], [0.0, 5.7, 17.72], [-0.0, 7.6, 19.03], [0.06, 3.79, 19.05], [1.89, 3.75, 20.49], [-1.87, 3.77, 20.31], [-1.91, 5.71, 21.55], [1.83, 5.72, 21.7], [-0.19, 1.9, 23.2], [-0.1, 5.98, 22.98], [-0.56, 4.02, 23.88], [-1.9, 5.7, 6.73], [-4.01, 5.7, 6.93], [-3.59, 9.5, 6.93], [-0.0, 7.6, 8.32], [-3.8, 7.6, 8.32], [-1.9, 7.58, 9.67], [-5.7, 7.61, 9.67], [-1.9, 5.7, 11.03], [-5.7, 5.7, 11.01], [-3.8, 5.7, 12.35], [-3.8, 9.49, 12.35], [-7.6, 7.6, 13.7], [-3.8, 7.6, 13.7], [-1.9, 7.6, 15.04], [-5.7, 7.6, 15.04], [-1.9, 5.7, 16.38], [-5.7, 5.7, 16.38], [-3.8, 5.7, 17.72], [-3.8, 9.49, 17.72], [-7.58, 7.59, 19.12], [-3.86, 7.61, 19.06], [-1.92, 7.64, 20.32], [-5.69, 7.62, 20.51], [-5.68, 9.49, 21.96], [-5.59, 5.65, 21.78], [-3.63, 5.42, 23.04], [-3.65, 9.51, 23.18], [-3.39, 7.43, 24.05], [-2.94, 9.82, 43.31], [2.58, 2.68, 43.68], [0.54, 0.64, 43.61], [1.53, 1.63, 42.11], [-3.96, 8.8, 41.85], [-5.81, 6.95, 41.78], [-6.35, 6.42, 39.84], [3.11, 3.21, 39.85], [1.2, 1.3, 40.01], [1.94, 2.04, 38.17], [-3.67, 9.1, 38.17], [-5.57, 7.2, 38.17], [-6.29, 6.47, 36.38], [3.11, 3.21, 36.38], [1.21, 1.31, 36.38], [1.94, 2.04, 34.58], [-3.67, 9.1, 34.58], [-5.57, 7.2, 34.58], [-6.29, 6.47, 32.79], [3.11, 3.21, 32.79], [1.21, 1.31, 32.79], [1.94, 2.04, 30.99], [-3.67, 9.1, 30.99], [-5.57, 7.2, 30.99], [-6.32, 6.4, 29.3], [3.14, 3.2, 29.28], [1.18, 1.38, 29.21], [1.85, 1.89, 27.29], [-3.66, 9.03, 27.36], [-5.61, 7.15, 27.57], [-2.62, 10.18, 25.83], [2.89, 3.04, 25.72], [-6.61, 8.55, 25.72], [2.12, 4.75, 43.31], [0.05, 5.21, 43.68], [-1.99, 3.17, 43.61], [-1.0, 4.16, 42.11], [1.1, 3.74, 41.85], [-0.75, 1.89, 41.78], [-1.28, 1.36, 39.84], [0.58, 5.74, 39.85], [-1.33, 3.83, 40.01], [-0.6, 4.57, 38.17], [1.4, 4.03, 38.17], [-0.5, 2.13, 38.17], [-1.23, 1.41, 36.38], [0.58, 5.74, 36.38], [-1.32, 3.84, 36.38], [-0.6, 4.57, 34.58], [1.4, 4.03, 34.58], [-0.5, 2.13, 34.58], [-1.23, 1.41, 32.79], [0.58, 5.74, 32.79], [-1.32, 3.84, 32.79], [-0.6, 4.57, 30.99], [1.4, 4.03, 30.99], [-0.5, 2.13, 30.99], [-1.24, 1.35, 29.25], [0.6, 5.78, 29.19], [-1.36, 3.94, 29.16], [-0.62, 4.47, 27.28], [1.38, 3.94, 27.51], [-0.56, 2.15, 27.41], [-1.18, 1.2, 25.76], [0.59, 5.5, 25.73], [-1.56, 3.74, 25.51], [-0.41, 7.28, 43.31], [-2.48, 7.74, 43.68], [-4.52, 5.71, 43.61], [-3.53, 6.69, 42.11], [-1.43, 6.27, 41.85], [-3.28, 4.42, 41.78], [-3.81, 3.89, 39.84], [-1.96, 8.28, 39.85], [-3.86, 6.36, 40.01], [-3.13, 7.1, 38.17], [-1.13, 6.57, 38.17], [-3.03, 4.66, 38.17], [-3.76, 3.94, 36.38], [-1.95, 8.27, 36.38], [-3.85, 6.37, 36.38], [-3.13, 7.1, 34.58], [-1.13, 6.57, 34.58], [-3.03, 4.66, 34.58], [-3.76, 3.94, 32.79], [-1.95, 8.27, 32.79], [-3.85, 6.37, 32.79], [-3.13, 7.1, 30.99], [-1.13, 6.57, 30.99], [-3.03, 4.66, 30.99], [-3.75, 3.95, 29.22], [-1.95, 8.23, 29.21], [-3.81, 6.33, 29.2], [-3.23, 6.98, 27.31], [-1.2, 6.47, 27.24], [-3.21, 4.66, 27.29], [-0.0, 7.46, 25.63], [-1.97, 8.14, 25.45], [-4.28, 6.63, 25.61]], "largest_force_eV_per_A": 0.072}, "notes_on_the_results": {"warnings": ["ZnS's bare levels, and so the dipole, are those of its partly filled plane, and may be far from a real surface's. So may the line-up, where the crystals hardly bond."]}, "run_times": ["structure search with the learned potential PET-MAD and D3 (155 atoms): 366 s on 16 vCPUs (AMD EPYC).", "r²SCAN+rVV10 potentials and edges of a bulk crystal in our DFT code, 2 runs (2 to 6 atoms): 4 s each on 16 vCPUs (AMD EPYC).", "HSE06 band edges of a bulk crystal in our DFT code, 2 runs (2 to 6 atoms): 6 to 9 s each on 16 vCPUs (AMD EPYC, Intel Xeon).", "r²SCAN+rVV10 relaxation of a slab in our DFT code, 5 runs (56 to 155 atoms): 40 to 725 s each on 16 vCPUs (AMD EPYC).", "r²SCAN+rVV10 single point of a slab in our DFT code, 5 runs (56 to 155 atoms): 17 to 136 s each on 16 vCPUs (AMD EPYC, Intel Xeon)."]}